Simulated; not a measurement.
{"series": "Pairs of O on a site of As with a defect on a site of As in zinc-blende GaAs, at the charge 0", "what_changes": "the partner", "about": "These values are gathered from the members' own records, and the series may have further members that aren't given here. A pair of members is compared in the methods that have both. The methods disagree on it if two put it in opposite orders, each by more than any stated margin, and it's otherwise too close to tell if one is within that margin. Signs are counted likewise. A percentage is null where the mean size is within the margin. Agreement between methods doesn't show that they're right.", "quantities": [{"quantity": "the relaxation volume, in Å³", "methods_and_checks": ["Plane-wave PAW DFT, from supercells' stresses, with each method on its own lattice. Against measurements, and as a share of their mean size, HSE06 missed the volumes of 12 dopants in Si, Ge, GaAs and diamond by 20% on average, the pressure shifts of 16 levels in Si, Ge, GaAs and InP by 19%, and the traceless dipoles of 6 defects in Si and diamond by 26%, with every clear sign right. Most of those levels' shifts are largely the band's own. No other host was checked, and so no oxide or nitride."], "members": [{"member": "Ga on a site of As", "HSE06": -8.9, "DD-r²SCAN": -9.8, "r²SCAN": -10.1}, {"member": "Si on a site of As", "HSE06": -15.8, "DD-r²SCAN": -15.9, "r²SCAN": -16.0}], "agreement": {"margin": 0.7, "all methods": {"on_each_member's_sign": {"agree": 2, "disagree": 0}, "on_each_pair's_order": {"agree": 1, "disagree": 0}}, "DD-r²SCAN against HSE06": {"on_each_member's_sign": {"agree": 2, "disagree": 0}, "on_each_pair's_order": {"agree": 1, "disagree": 0}, "mean_difference": -0.5, "mean_absolute_difference_as_percent_of_the_mean_size": 4.0, "mean_absolute_difference_in_changes_between_members_as_percent_of_their_mean_size": 11.6}, "r²SCAN against HSE06": {"on_each_member's_sign": {"agree": 2, "disagree": 0}, "on_each_pair's_order": {"agree": 1, "disagree": 0}, "mean_difference": -0.7, "mean_absolute_difference_as_percent_of_the_mean_size": 5.7, "mean_absolute_difference_in_changes_between_members_as_percent_of_their_mean_size": 14.5}}}]}